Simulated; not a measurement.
{"reaction": "ScCl3 + Al(CH3)3 → Sc(CH3)Cl2 + Al(CH3)2Cl", "what": "Exchange of ligands in the gas: Cl on Sc changes places with CH3 on the Al of Al(CH3)3.", "about": "One reaction of two uncharged molecules in the gas. The first is a precursor for atomic layer or chemical vapour deposition, a fragment of one or the product of its earlier exchanges, and the other a co-reactant, etchant, by-product or radical that it may meet. Such reactions run where doses overlap, and are only analogues of those on a surface. The reaction was listed by rule, so the same pair may react faster in another way, and its molecules may never have been made. Each is taken as a monomer, though some, such as BH3 and many of Al's, dimerise. Formulas show which atoms are joined, and no multiple bonds.", "method": {"program": "PySCF 2.15.1, in Gaussian basis sets with density fitting. Elements beyond Kr have scalar-relativistic core potentials, and lighter ones no relativity.", "search": "The learned potential OrbMol-v2 searched each molecule's shapes, conformers and spins. It sought the path from random guesses with the bonds half made, and by drawing the free molecules together, and followed each saddle down on both sides. Isomers of one complex are taken to interconvert freely.", "structures": "The lowest few forms of each molecule and the lowest path's saddles were relaxed in ωB97X-D3(BJ), in def2-TZVP with def2-SVP on C and H. So were that path's intermediates, and the reactants' complex and the deepest one where the potential binds them by over 34 kJ/mol, in one whole spin. That functional also gave the harmonic vibrations (by finite differences), the dipoles, the Mayer bond orders and the Hirshfeld charges, whose free atoms are spherical, spin-restricted Hartree–Fock ones.", "energies": "Single points on those structures in def2-TZVPD, with no counterpoise correction. ωB97M-V is the main method, and each molecule has the spin that is lowest in it. Open shells are unrestricted, and so is a singlet saddle, pair's complex or molecule with a partly filled d shell, where ωB97X-D3(BJ) finds that lower. Those states were tested for stability only in that functional, from which the others start. The d⁰ molecules of Cr, Ru and Os were tested too, unless a doubt says otherwise, but are taken as open shells only where all four functionals prefer that by 8 kJ/mol or more, since exact exchange favours it. Other singlet molecules are restricted and untested. r²SCAN has no exact exchange, and usually puts barriers too low. Spin–orbit coupling is left out, but for the levels of free O, OH and halogen atoms, which are from separate first-order PBE0 runs in our DFT code.", "CCSD(T)": "On restricted Hartree–Fock orbitals with a frozen core, in def2-TZVPP, plus MP2's change on going to def2-QZVPP. It isn't extrapolated to a complete basis. Transition metals' outer s and p shells, and the d shells of Ga to Br and In to I, are correlated in these valence bases with no counterpoise correction, which overbinds their saddles and complexes (by up to 26 kJ/mol, or 39%, in a few tests in MP2).", "thermal_terms": "Ideal gases at 1 bar, of rigid rotors with unscaled harmonic vibrations, each in one conformer. The entropy of modes under about 100 cm⁻¹ is damped by Grimme's formula. All the methods share these terms.", "rates": "Transition-state theory from the free reactants over each saddle, with Eckart's tunnelling. That is in series with their meeting, as hard spheres 5 Å across, and with the products' parting, by detailed balance with such a meeting (or for a single product, with its falling apart at kT/h). They're forward rates, in the limit of high pressure, with any complex in a steady state. An error of 10 kJ/mol changes one eightfold at 300 °C. The shared entropies' error can be tenfold too, and isn't in the spread."}, "known_errors": ["Against measurements on small molecules, ωB97M-V missed three of our five marks. Its reaction enthalpies are off by 7 kJ/mol on average (8%) in 27 cases with no transition metal, which passed, and by 20 (24%) in 14 with one, which missed. Its 16 rates of abstraction are off threefold on average, which passed. Its 12 other rates are off twentyfold, and their changes between like cases by 106%, which missed. The worst are its only two of transition metals: Ti(NMe2)4 with NH3 is ten million times too slow, for no known reason, and Fe(CO)4 with H2, which changes spin, 20,000 times too fast. Its 20 activation energies are off by 7 kJ/mol (42%), which missed. In that order CCSD(T), which lacks that Ti case, is off by 6%, 16%, elevenfold, eightfold and 21%. Four more cases have no calculated rate. Nearly all the rates are of silanes and germanes, and none is of Mo, W, Ru, Rh or Ir, nor of an exchange between centres, a silylation, an addition to an oxo or a transfer of O.", "In 47 random cases with a rate, most of them small, a separate search from other random starts gave one over ten times higher in 1 (2%), by 300,000 times, and over ten times lower in 2.", "DFT refines only the potential's lowest saddle for a stage, unless that fails. "], "molecules": {"ScCl3": {"spin": "singlet", "reacting_bonds": ["Sc–Cl 2.27 Å, order 1.09"], "charges_e": ["Sc +0.70"], "dipole_D": 0.01, "symmetry_number": 6}, "Al(CH3)3": {"spin": "singlet", "reacting_bonds": ["Al–C 1.96 Å, order 1.05"], "dipole_D": 0.01, "symmetry_number": 6}, "Sc(CH3)Cl2": {"spin": "singlet", "reacting_bonds": ["Sc–C 2.14 Å, order 1.06"], "charges_e": ["Sc +0.73"], "dipole_D": 1.59, "symmetry_number": 2}, "Al(CH3)2Cl": {"spin": "singlet", "reacting_bonds": ["Al–Cl 2.11 Å, order 1.14"], "charges_e": ["Al +0.58"], "dipole_D": 2.18, "symmetry_number": 2}}, "reaction_enthalpy_at_298_K_kJ_mol": {"ωB97M-V": 41.3, "PW6B95-D3(BJ)": 44.9, "PBE0-D3(BJ)": 44.4, "r²SCAN-D4": 46.4, "CCSD(T)": 45.4, "range": "5.1 kJ/mol, 11% of their mean size", "signs": "agree"}, "of_which_zero_point_kJ_mol": -2.8, "reaction_entropy_at_298_K_J_mol_K": 26.6, "ωB97M-V_reaction_free_energy_at_1_bar_kJ_mol": {"100 °C": 31.3, "200 °C": 28.5, "300 °C": 25.7, "400 °C": 22.9}, "paths": [{"whole_spin": "singlet", "tries": 64, "path": "The lowest found. A lower one may exist.", "stages": [{"no_barrier": "On the potential the free reactants can fall together into an intermediate with both the old and the new bonds with no barrier. ωB97X-D3(BJ) single points at 24 places on that approach, from +2 to -180 kJ/mol over those molecules in their lowest spins, show none over 4 kJ/mol, though one between two of them wouldn't show, and that functional and basis tend to bind more than ωB97M-V does."}, {"no_barrier": "On the potential the free products can fall together into an intermediate with both the old and the new bonds with no barrier. ωB97X-D3(BJ) single points at 22 places on that approach, from +2 to -227 kJ/mol over those molecules in their lowest spins, show none over 4 kJ/mol, though one between two of them wouldn't show, and that functional and basis tend to bind more than ωB97M-V does."}], "lowest_complexes_found": [{"what": "an intermediate with both the old and the new bonds", "enthalpy_over_the_free_reactants_at_298_K_kJ_mol": {"ωB97M-V": -141.1, "PW6B95-D3(BJ)": -143.5, "PBE0-D3(BJ)": -146.6, "r²SCAN-D4": -146.5, "range": "5.5 kJ/mol, 4% of their mean size", "signs": "agree"}, "entropy_at_298_K_J_mol_K": -172.2, "parting": ["Sc–Cl 2.40 Å, order 0.70", "Al–C 2.10 Å, order 0.61"], "forming": ["Sc–C 2.25 Å, order 0.60", "Al–Cl 2.35 Å, order 0.50"], "charge_on_the_first_reactants_atoms_e": -0.06}, {"what": "the reactants' complex", "enthalpy_over_the_free_reactants_at_298_K_kJ_mol": {"ωB97M-V": -79.0, "PW6B95-D3(BJ)": -78.1, "PBE0-D3(BJ)": -81.6, "r²SCAN-D4": -82.3, "range": "4.2 kJ/mol, 5% of their mean size", "signs": "agree"}, "entropy_at_298_K_J_mol_K": -140.9, "parting": ["Sc–Cl 2.29 Å, order 1.05", "Al–C 1.99 Å, order 0.90"], "forming": ["Sc–C 2.43 Å, order 0.47", "Al–Cl 5.30 Å, order 0.00"], "charge_on_the_first_reactants_atoms_e": -0.31}]}], "rates": {"no_saddle": "The methods enter only by the reaction's free energy, so their agreement says nothing of the rate's error.", "°C": [100, 200, 300, 400], "log10_rate_constant_cm3_per_molecule_and_s": {"ωB97M-V": [-13.9, -12.6, -11.8, -11.2], "PW6B95-D3(BJ)": [-14.4, -13.0, -12.1, -11.5], "PBE0-D3(BJ)": [-14.3, -13.0, -12.1, -11.4], "r²SCAN-D4": [-14.6, -13.2, -12.2, -11.6], "CCSD(T)": [-14.5, -13.1, -12.2, -11.5], "range": [0.7, 0.6, 0.4, 0.4]}, "ωB97M-V_log10_chance_per_collision": [-4.4, -3.2, -2.4, -1.8], "ωB97M-V_limited_at_300_°C_by": "the products' parting, so this is only a ceiling, and the need to line up can make the real rate far lower"}, "doubts": ["Some of these results are doubtful; see the notes after them."], "notes_on_the_results": {"doubts": ["At 100 °C and 1 bar a complex's free energy in ωB97M-V is 77 kJ/mol under both the free reactants' and the products'. So once collisions have cooled it the pair can be held there, and the products may come far more slowly than this rate, which counts only free reactants."]}, "run_times": ["search over shapes, conformers and spins, with the learned potential OrbMol-v2, 4 runs (4 to 13 atoms): 12 to 28 s each on 4 vCPUs (AMD EPYC).", "ωB97X-D3(BJ) relaxations and vibrations, and single points in four functionals, in PySCF, 2 runs (4 to 7 atoms): 77 to 157 s each on 8 vCPUs (AMD EPYC).", "ωB97X-D3(BJ) relaxations and vibrations, and single points in four functionals, in PySCF, 2 runs (10 to 13 atoms): 141 to 320 s each on 4 vCPUs (AMD EPYC).", "search for a reaction's path, with the learned potential OrbMol-v2 (17 atoms): 196 s on 16 vCPUs (Intel Xeon).", "ωB97X-D3(BJ) single points along a path, in PySCF, 2 runs (17 atoms): 407 to 509 s each on 8 vCPUs (AMD EPYC, Intel Xeon).", "ωB97X-D3(BJ) relaxation of a complex, its vibrations, and single points in four functionals, in PySCF, 2 runs (17 atoms): 1,396 to 1,910 s each on 8 vCPUs (AMD EPYC, Intel Xeon).", "CCSD(T) in a triple-zeta basis, and MP2 in that and a quadruple-zeta one, in PySCF, 4 runs (4 to 13 atoms): 167 to 398 s each on 8 vCPUs (AMD EPYC)."]}